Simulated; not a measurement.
{"property": "how strain changes a point defect's energies", "host": "rutile GeO2", "formula": "GeO2", "defect": "N on a site of O", "symbol": "N_O", "method": "Plane-wave PAW DFT, in a supercell of 144 sites with one k-point away from Γ, Gaussian smearing of 0.01 eV and no symmetry, at 0 K and without vibrations, dispersion or spin–orbit coupling. Each charge starts from its own lowest site, structure and spin, which a search of many sites, rebonded shapes and random moves had found in r²SCAN and HSE06, without strain and with an older build. HSE06 relaxed the atoms to 0.005 eV/Å without strain, and to 0.01 at each strain of the series. DD-r²SCAN and r²SCAN each moved the atoms again, without strain. Each method has its own lattice and elastic constants, and its cutoff's middle is 510 eV in HSE06, 570 eV in DD-r²SCAN and 570 eV in r²SCAN. DD-r²SCAN is a dielectric-dependent global hybrid on r²SCAN, whose 24.9% of exact exchange is the inverse of r²SCAN's optical permittivity. G₀W₀ gives only the slope of the host's gap, on r²SCAN's orbitals and lattice and among 4×4×4 k-points, and warned that its gap or screening isn't converged. Each relaxed cell was searched for lower electronic states, with an open shell's net spin held. A strained one starts from the unstrained structure and magnetic order, so another form may come lower under strain. Dipoles come from the stress less the perfect supercell's, averaged over the defect's own symmetry. Charged formation energies have Kumagai and Oba's correction, with r²SCAN's static permittivity and its slope in the strain. Their dipoles take the band edge's own slope, in place of the program's estimated offset.", "known_error": "Against measurements, and as a share of their mean size, HSE06 missed the volumes of 12 dopants in Si, Ge, GaAs and diamond by 20% on average, the pressure shifts of 16 levels in Si, Ge, GaAs and InP by 19%, and the traceless dipoles of 6 defects in Si and diamond by 26%, with every clear sign right. Most of those levels' shifts are largely the band's own. No other host was checked, and so no oxide or nitride.", "definitions": "Strain and stress are positive in tension. The conventional cell's a lies along x and its b in the plane of x and y, and tensors are listed as xx, yy, zz, yz, xz and xy. The elastic dipole is minus the formation energy's slope in the strain, with the atoms' chemical potentials fixed. The relaxation volume is that energy's slope in the pressure, where 1 Å³ is 6.24 meV/GPa. It's the crystal's change of volume at a fixed number of sites. An atom's listed neighbours are only its nearest, and may leave out bonds that are over about a tenth longer. A charged defect's values depend on where its electrons go, and have the Fermi level tied to the valence band's top unless they name the conduction band. Where a strain splits either edge, dipoles and slopes take its mean, while the series takes the highest valence state and the lowest conduction one. Under biaxial strain the crystal is a film on the named plane with a free face, and under uniaxial stress a bar along the named direction with free sides, both by linear elasticity. The values hold only for the printed form and its copies under the host's symmetry. Any form on an unlike site or along an unlike bond wasn't strained, though it can lie close in energy and have slopes of the other sign.", "notes": ["By the search it can also take the charge +4 and +5, at which it wasn't strained.", "All the methods share a supercell and k-point that needn't have the host's symmetry. Where an unpaired electron has nearly equal orbitals to choose from, that can pick one or turn the dipole."], "host_crystal": {"space_group": "P4_2/mnm", "a_b_c_Å": {"HSE06": [4.408, 4.408, 2.861], "DD-r²SCAN": [4.369, 4.369, 2.844], "r²SCAN": [4.412, 4.412, 2.87]}, "volume_per_atom_Å3": {"HSE06": 9.27, "DD-r²SCAN": 9.05, "r²SCAN": 9.31}, "bulk_modulus_GPa": {"HSE06": 244, "DD-r²SCAN": 274, "r²SCAN": 241}, "elastic_constants_in_HSE06_GPa": {"C11": 330, "C12": 179, "C13": 183, "C33": 603, "C44": 158, "C66": 261}, "band_gap_eV": {"HSE06": 3.85, "DD-r²SCAN": 5.43, "r²SCAN": 2.5}, "gap_under_pressure_meV_per_GPa": {"HSE06": 52.8, "DD-r²SCAN": 52.1, "r²SCAN": 51.4, "G₀W₀": 64.3}, "dipole_to_add_per_unit_charge_for_the_conduction_band_in_HSE06_eV": [11.6, 11.6, 20.1, 0.0, 0.0, 0.0]}, "states": [{"charge": 0, "net_spin_μB": 1, "structure_in_HSE06": {"point_group_within_0.04_Å": "mm2", "in_words": "One N has 3 Ge at 1.91 to 1.93 Å, and lies on a site of O, which in the perfect crystal has 3 neighbours at a mean 1.88 Å. The largest moments, in μB, are 0.78 on N.", "nearest_atoms_Å": ["N 0.00 0.00 0.00", "Ge -0.88 -0.88 -1.45", "Ge -0.88 -0.88 1.45", "Ge 1.36 1.36 0.00"]}, "Bader_charges_and_volumes_in_HSE06": "N -1.14 e and 11.4 Å³; the perfect host's Ge +2.64 e and 5.9 Å³; the perfect host's O -1.32 e and 11.0 Å³", "elastic_dipole_eV": {"HSE06": [3.1, 3.1, 4.4, 0.0, 0.0, 0.7], "DD-r²SCAN": [3.5, 3.5, 4.7, 0.0, 0.0, 0.9], "r²SCAN": [3.0, 3.0, 4.2, 0.0, 0.0, 0.5]}, "relaxation_volume_Å3": {"HSE06": 2.1, "DD-r²SCAN": 2.2, "r²SCAN": 2.1}, "slopes_of_the_formation_energy": {"meV_per_%_of_biaxial_strain": {"(0 0 1)": {"HSE06": -35, "DD-r²SCAN": -41, "r²SCAN": -34}}, "meV_per_%_of_strain_under_uniaxial_stress": {"[1 0 0]": {"HSE06": -10, "DD-r²SCAN": -11, "r²SCAN": -9}}}}, {"charge": -1, "net_spin_μB": 0, "structure_in_HSE06": {"point_group_within_0.1_Å": "mm2", "in_words": "One N has 3 Ge at 1.81 to 1.82 Å, and lies on a site of O, which in the perfect crystal has 3 neighbours at a mean 1.88 Å.", "nearest_atoms_Å": ["N 0.00 0.00 0.00", "Ge 1.28 -1.28 0.00", "Ge -0.82 0.82 1.40", "Ge -0.82 0.82 -1.40"]}, "Bader_charges_and_volumes_in_HSE06": "N -1.66 e and 12.0 Å³", "elastic_dipole_eV": {"HSE06": [4.4, 4.4, 5.0, 0.0, 0.0, 2.0], "DD-r²SCAN": [4.8, 4.8, 5.2, 0.0, 0.0, 2.0], "r²SCAN": [4.4, 4.4, 5.0, 0.0, 0.0, 2.0]}, "relaxation_volume_Å3": {"HSE06": 3.0, "DD-r²SCAN": 2.9, "r²SCAN": 3.0}, "relaxation_volume_with_the_Fermi_level_at_the_conduction_band_Å3": {"HSE06": -5.5, "DD-r²SCAN": -5.5, "r²SCAN": -5.2}, "slopes_of_the_formation_energy": {"meV_per_%_of_biaxial_strain": {"(0 0 1)": {"HSE06": -58, "DD-r²SCAN": -64, "r²SCAN": -58}}, "meV_per_%_of_strain_under_uniaxial_stress": {"[1 0 0]": {"HSE06": -16, "DD-r²SCAN": -17, "r²SCAN": -15}}}}], "levels": [{"transition": "(0/-1)", "above_the_valence_band_eV": {"HSE06": 2.24, "DD-r²SCAN": 3.03, "r²SCAN": 1.4}, "growth_of_its_distance_from_the_valence_band_meV_per_GPa": {"HSE06": 5, "DD-r²SCAN": 4, "r²SCAN": 6}, "growth_of_its_distance_from_the_conduction_band_meV_per_GPa": {"HSE06": 48, "DD-r²SCAN": 48, "r²SCAN": 46}}], "agreement_of_the_methods": "Each of the defect's volumes and slopes has 3 methods. Of the 9 that aren't close to zero, they agree on every sign, and their range is a median 8% of the largest size. They agree on the order of the charges' volumes.", "series_in_HSE06": {"hydrostatic_pressure": {"volume_change_%": [-1.5, 0.0, 1.5], "pressure_GPa": [3.84, 0.0, -3.49], "band_gap_eV": [4.052, 3.854, 3.665], "charge_0": {"change_in_formation_energy_meV": [50, 0, -48], "mean_distance_from_N_to_its_3_nearest_Ge_Å": [1.906, 1.916, 1.925]}, "charge_-1": {"change_in_formation_energy_meV": [69, 0, -68], "mean_distance_from_N_to_its_3_nearest_Ge_Å": [1.808, 1.814, 1.82]}, "(0/-1)_above_the_valence_band_eV": [2.262, 2.242, 2.222]}, "biaxial_strain_on_(0 0 1)": {"strain_%": [-2.0, -1.0, 0.0, 1.0, 2.0], "stress_GPa": [-8.97, -4.23, 0.0, 3.73, 6.98], "volume_change_per_unit_strain": 1.39, "band_gap_eV": [4.126, 3.977, 3.854, 3.756, 3.685], "rise_of_the_valence_top_beyond_its_mean_slope_meV": [-15, -4, 0, -4, -15], "charge_0": {"change_in_formation_energy_meV": [83, 38, 0, -31, -54], "mean_distance_from_N_to_its_3_nearest_Ge_Å": [1.9, 1.908, 1.916, 1.923, 1.93]}, "charge_-1": {"change_in_formation_energy_meV": [127, 61, 0, -58, -114], "mean_distance_from_N_to_its_3_nearest_Ge_Å": [1.806, 1.811, 1.814, 1.817, 1.817]}, "(0/-1)_above_the_valence_band_eV": [2.286, 2.266, 2.242, 2.216, 2.183]}, "uniaxial_stress_along_[1 0 0]": {"strain_%": [-1.0, 0.0, 1.0], "stress_GPa": [-2.19, 0.0, 2.19], "volume_change_per_unit_strain": 0.38, "band_gap_eV": [3.891, 3.854, 3.829], "rise_of_the_valence_top_beyond_its_mean_slope_meV": [-7, 0, -6], "charge_0": {"change_in_formation_energy_meV": [9, 0, -10], "mean_distance_from_N_to_its_3_nearest_Ge_Å": [1.913, 1.916, 1.918]}, "charge_-1": {"change_in_formation_energy_meV": [23, 0, -11], "mean_distance_from_N_to_its_3_nearest_Ge_Å": [1.814, 1.814, 1.815]}, "(0/-1)_above_the_valence_band_eV": [2.256, 2.242, 2.242]}}, "run_times": ["HSE06 relaxation and search for lower states of the perfect supercell, in the DFT code (144 atoms): 21 s on one H200.", "HSE06 relaxation and search for lower states, in the DFT code, 2 runs (144 atoms): 29 to 43 s each on one H200.", "HSE06 relaxations and searches for lower states under strain of the perfect supercell, in the DFT code, 2 runs (144 atoms): 35 to 42 s each on one H200.", "HSE06 relaxations and searches for lower states under strain of the perfect supercell, in the DFT code (144 atoms): 75 s on one H100.", "HSE06 relaxations and searches for lower states under strain, in the DFT code, 2 runs (144 atoms): 124 to 147 s each on one H200.", "DD-r²SCAN relaxation and search for lower states of the perfect supercell, in the DFT code (144 atoms): 28 s on one H200.", "DD-r²SCAN relaxation and search for lower states, in the DFT code, 2 runs (144 atoms): 31 to 40 s each on one H200.", "r²SCAN relaxation and search for lower states of the perfect supercell, in the DFT code (144 atoms): 155 s on 8 vCPUs (Intel Xeon).", "r²SCAN relaxation and search for lower states, in the DFT code, 2 runs (144 atoms): 173 to 385 s each on 8 vCPUs (Intel Xeon)."]}